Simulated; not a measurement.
{"material": "amorphous Si₈₅Mg₁₅ oxynitride with 24% N", "family": "silicate, aluminate and oxynitride glasses", "design": {"Al": 0, "Mg": 15, "Sr": 0, "La": 0, "Y": 0, "Sc": 0, "Ta": 0, "Ti": 0, "nitrogen": 24}, "nominal_atomic_percent": {"Si": 32.05, "Mg": 5.66, "O": 47.34, "N": 14.95}, "method": "One small cell of this glass, which a learned potential quenched from the melt. r²SCAN in the DFT code relaxed the atoms without spin, in a cell whose volume the potential had set, and HSE06 was run on the result. A gap lies between a cell's highest filled and lowest empty levels at Γ, so tail and defect states count. The formation energy is from the elements' crystals and O₂ and N₂ molecules, with no correction. The quench is many orders of magnitude faster than any real melt's, and the glass has no hydrogen or pores, so a deposited film may be denser or lighter. This composition may crystallise, unmix or lose nitrogen when it is really melted.", "check_against_measurements": "None of these values has been checked against measurements.", "atoms_in_the_cell": {"Mg": 4, "N": 12, "O": 38, "Si": 26}, "shows_crystalline_order": false, "formation_energy_ev_per_atom": -2.426, "r2scan_gap_ev": 4.119, "hse06_gap_ev": 5.107, "relaxation": {"converged": true, "steps": 9, "energy_change_ev": -0.084, "largest_force_left_ev_per_angstrom": 0.041}, "structure_from_the_learned_potential": {"cubic_cell_side_angstrom": 10.179, "positions_angstrom": {"Mg": [[7.071, 9.26, 5.394], [6.503, 5.607, 5.917], [8.714, 2.366, 5.579], [4.222, 1.277, 5.664]], "N": [[8.766, 4.108, 9.577], [7.999, 6.873, 8.928], [9.286, 9.951, 1.972], [4.489, 6.183, 5.315], [0.464, 1.767, 5.998], [4.117, 5.619, 2.566], [8.21, 4.686, 2.277], [0.072, 8.455, 10.068], [6.495, 4.767, 7.897], [4.008, 0.039, 9.779], [8.054, 7.553, 1.523], [0.656, 1.785, 3.071]], "O": [[6.486, 6.477, 3.544], [2.626, 8.15, 8.825], [7.626, 0.831, 6.234], [1.771, 5.366, 6.131], [2.718, 0.881, 4.664], [8.142, 2.08, 3.281], [7.676, 1.789, 8.712], [0.569, 7.214, 7.708], [0.514, 9.616, 4.68], [8.402, 8.579, 4.038], [3.877, 4.436, 7.342], [3.054, 3.223, 2.475], [4.184, 0.471, 2.273], [0.66, 3.848, 1.408], [5.335, 0.912, 7.506], [4.17, 7.593, 0.676], [2.763, 1.485, 7.691], [4.237, 5.137, 9.803], [7.563, 3.951, 4.941], [7.32, 9.445, 8.33], [0.459, 7.862, 2.732], [0.191, 2.027, 8.671], [10.129, 6.976, 5.196], [2.002, 9.467, 1.429], [5.451, 0.06, 4.703], [9.046, 2.072, 0.834], [5.296, 7.951, 8.563], [6.197, 5.826, 0.965], [3.711, 3.782, 4.828], [6.564, 9.656, 2.464], [9.241, 5.218, 7.077], [6.94, 7.594, 6.485], [0.882, 9.85, 7.832], [4.707, 2.757, 9.119], [5.744, 3.444, 3.071], [9.89, 6.029, 0.58], [2.213, 1.715, 0.768], [4.49, 8.221, 3.369]], "Si": [[7.008, 0.73, 7.711], [1.066, 1.266, 7.498], [8.989, 2.439, 9.416], [7.999, 8.955, 2.442], [1.643, 2.685, 1.969], [1.043, 8.451, 8.628], [0.359, 6.127, 6.543], [10.057, 8.233, 4.213], [8.083, 5.185, 8.383], [3.403, 5.043, 5.919], [3.126, 0.394, 1.055], [4.59, 6.027, 0.925], [4.968, 4.315, 8.553], [4.063, 8.475, 9.478], [7.376, 3.584, 3.371], [9.421, 4.545, 0.965], [0.486, 8.965, 1.489], [6.868, 7.878, 8.085], [4.132, 1.332, 8.623], [8.996, 7.282, 0.08], [7.273, 6.147, 2.115], [9.33, 1.431, 2.304], [1.148, 0.99, 4.632], [5.097, 9.721, 3.22], [4.193, 4.017, 3.25], [4.802, 6.687, 3.763]]}}, "structure_relaxed_by_dft": {"cubic_cell_side_angstrom": 10.179, "positions_angstrom": {"Mg": [[7.072, 9.246, 5.39], [6.507, 5.635, 5.9], [8.709, 2.36, 5.593], [4.17, 1.088, 5.766]], "N": [[8.775, 4.105, 9.582], [7.993, 6.856, 8.955], [9.294, 9.951, 1.997], [4.502, 6.218, 5.328], [0.483, 1.763, 5.977], [4.102, 5.633, 2.557], [8.193, 4.676, 2.266], [0.081, 8.451, 10.085], [6.503, 4.767, 7.89], [3.988, 0.03, 9.774], [8.053, 7.556, 1.524], [0.675, 1.773, 3.059]], "O": [[6.481, 6.483, 3.545], [2.629, 8.124, 8.819], [7.643, 0.79, 6.259], [1.763, 5.429, 6.161], [2.73, 0.836, 4.651], [8.148, 2.082, 3.267], [7.7, 1.8, 8.702], [0.521, 7.252, 7.716], [0.504, 9.626, 4.668], [8.389, 8.573, 4.031], [3.887, 4.443, 7.31], [3.079, 3.202, 2.442], [4.178, 0.475, 2.262], [0.67, 3.855, 1.4], [5.349, 0.863, 7.532], [4.179, 7.592, 0.656], [2.807, 1.46, 7.639], [4.241, 5.147, 9.782], [7.563, 3.934, 4.94], [7.343, 9.439, 8.396], [0.463, 7.851, 2.739], [0.207, 2.042, 8.648], [10.093, 6.985, 5.207], [1.999, 9.479, 1.445], [5.45, 0.049, 4.705], [9.093, 2.058, 0.82], [5.293, 7.958, 8.539], [6.19, 5.849, 0.964], [3.6, 3.859, 4.792], [6.553, 9.653, 2.468], [9.23, 5.229, 7.083], [6.97, 7.609, 6.512], [0.913, 9.866, 7.858], [4.717, 2.756, 9.094], [5.726, 3.473, 3.106], [9.887, 6.025, 0.592], [2.212, 1.719, 0.74], [4.485, 8.23, 3.35]], "Si": [[7.033, 0.702, 7.739], [1.075, 1.271, 7.477], [9.014, 2.442, 9.41], [7.992, 8.959, 2.44], [1.652, 2.688, 1.956], [1.053, 8.457, 8.635], [0.34, 6.153, 6.555], [10.048, 8.24, 4.21], [8.083, 5.182, 8.391], [3.386, 5.089, 5.91], [3.114, 0.401, 1.049], [4.583, 6.023, 0.917], [4.966, 4.326, 8.528], [4.066, 8.463, 9.464], [7.363, 3.579, 3.373], [9.422, 4.537, 0.972], [0.487, 8.953, 1.507], [6.88, 7.885, 8.104], [4.142, 1.325, 8.631], [9.005, 7.281, 0.088], [7.261, 6.146, 2.121], [9.341, 1.432, 2.299], [1.165, 0.984, 4.615], [5.087, 9.724, 3.217], [4.165, 4.041, 3.251], [4.78, 6.696, 3.762]]}}, "run_times": ["a learned potential's quench at 7 K/ps in LAMMPS, 4 melts to a run, 4 runs (400 to 403 atoms): 3,280 to 4,718 s each on 4 vCPUs (AMD EPYC, Intel Xeon).", "a learned potential's quench of 6 small cells in LAMMPS (80 atoms): 220 s on 4 vCPUs (AMD EPYC).", "r²SCAN relaxation, 6 runs (79 to 82 atoms): 34 to 53 s each on 16 vCPUs (Intel Xeon).", "r²SCAN single point, 6 runs (79 to 82 atoms): 9 to 14 s each on 16 vCPUs (Intel Xeon).", "HSE06 single point, 6 runs (79 to 82 atoms): 18 to 33 s each on 16 vCPUs (AMD EPYC, Intel Xeon)."]}